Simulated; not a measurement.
{"material": "P6₃/mmc GaS(0001) on R-3m UO₂F₂(0001)", "family": "junctions of semiconductors and insulators", "design": {"substrate": "UO2F2", "film": "GaS", "fit": 1}, "method": "One abrupt interface between two stoichiometric slabs in vacuum, at 0 K, with the film strained to the substrate. Indices are on the axes of each space group's standard setting. Each crystal was relaxed beforehand in r²SCAN+rVV10 in VASP. The learned potential PET-MAD ranked its faces and endings, and with D3 chose the arrangement, and but for magnetic metals and some other magnets set the film's thinning and inner displacements and each slab's far face, which DFT holds as they are. r²SCAN+rVV10 in our DFT code (PAW, 480 eV, dipole correction) relaxed up to 6 Å on each side of the interface, and the same atoms of each slab alone, for up to three pairs of endings. The values are those of the pair with the highest work of separation less the cost of its two cuts, which is the potential's less what the bare slabs gain in DFT. Band edges are those of the unstrained bulk crystals in HSE06, plus any spin–orbit shift from r²SCAN in VASP, lined up by the atoms' potentials in each slab's middle, and followed to the interface along any field there.", "check_against_measurements": {"summary": "The valence offsets were compared with published measurements on 103 pairs, whatever face was measured, and the conduction offsets on 40, many of them derived from measured gaps. They were 0.91 and 0.93 eV off (root mean square). Half of the valence offsets were within 0.38 eV, but 19 missed by over 1 eV, and the worst by 3.9 eV. Sorted afterwards, those with a face that is said to be made neutral by a partly filled plane, or with a warning of a field, did no better than predicting no change, and those with a gap of over 6 eV were about 1.2 eV off. The work and the dipole are unchecked. About a fifth of the library was added after this comparison: most of its magnets, ordered alloys and semimetals, every crystal of over 24 atoms, and those with Pr, Nd or a noble gas.", "properties": {"valence offset": {"bar": "missed, with a mean error in a change of 0.92 eV, against a bar of 0.35 and 1.76 for predicting no change", "least_change_taken_as_resolved": "0.95 eV"}, "conduction offset": {"bar": "missed, with a mean error in a change of 0.70 eV, against a bar of 0.35 and 1.42 for predicting no change", "least_change_taken_as_resolved": "0.95 eV"}}}, "warnings": ["Nothing tests how far the two crystals would react in time, or whether this interface could be grown. Other faces, endings or oxygen contents can give very different values."], "substrate": {"formula": "UO2F2", "space_group": "R-3m", "lattice_lengths_A": [4.2, 4.2, 14.822], "face": "(0001)", "cells_in_the_ending": 1, "outer_planes_before_relaxing": "O, UF₂ at 1.8 Å", "on_the_relaxed_bare_face": "each element's outermost atom lies at a depth of 0.0 Å for O, 1.7 Å for F and 1.7 Å for U", "hse06_gap_eV": 4.31, "r2scan_rvv10_gap_without_spin_orbit_coupling_eV": 2.63, "spin_orbit_coupling_included": true, "bare_ionisation_energy_eV": 9.97, "bare_electron_affinity_eV": 5.66}, "film": {"formula": "GaS", "space_group": "P6_3/mmc", "lattice_lengths_A": [3.578, 3.578, 15.471], "face": "(0001)", "cells_in_the_ending": 1, "outer_planes_before_relaxing": "S, Ga at 1.1 Å", "on_the_relaxed_bare_face": "each element's outermost atom lies at a depth of 0.0 Å for S and 1.0 Å for Ga", "note": "The lattice lengths are the unstrained crystal's, and the bare levels the strained film's.", "hse06_gap_eV": 2.28, "r2scan_rvv10_gap_without_spin_orbit_coupling_eV": 1.82, "spin_orbit_coupling_included": true, "bare_ionisation_energy_eV": 6.08, "bare_electron_affinity_eV": 3.81}, "fit": "4 cells of GaS(0001) on 3 of UO₂F₂(0001), with [2-1-10] along [10-10], in 45.8 Å² and 108 atoms; the film is strained by +1.7% and +1.7% in the plane and −0.7% along its normal", "values": {"valence_offset_eV": 3.17, "conduction_offset_eV": 1.14, "work_of_separation_J_per_m2": 0.15, "shortest_distance_across_A": 3.18, "interface_dipole_eV": -0.72, "alignment": "staggered (type II), with the lower conduction edge in UO₂F₂ and the higher valence edge in GaS"}, "standard_errors": {}, "definitions": {"valence_offset_eV": "The film's valence edge less the substrate's.", "conduction_offset_eV": "The film's conduction edge less the substrate's.", "work_of_separation_J_per_m2": "The energy to part the interface into two relaxed slabs, with the film still strained.", "shortest_distance_across_A": "The shortest distance between an atom of the substrate and one of the film.", "interface_dipole_eV": "How far joining raises the film's levels against the substrate's, from where a common vacuum level puts them."}, "search": ["the learned potential PET-MAD, with D3's dispersion, relaxed 32 placings, and has a work of separation of 0.22 J/m² for this one", "UO₂F₂ ends, before relaxing and in one cell of its face, in O, UF₂ at 1.8 Å", "GaS ends, before relaxing and in one cell of its face, in S, Ga at 1.1 Å"], "other_endings": [], "bonding": "shortest distance across 3.18 Å (S–O, the film's atom first); contacts within 1.17 times their covalent radii and 0.7 Å of both atoms' shortest: none", "structure": {"cell_A": [[0.0, 7.275, 0.0], [-6.3, -3.638, 0.0], [0.0, 0.0, 56.0]], "symbols": "O F U F O O F U F O O F U F O O F U F O O F U F O O F U F O O F U F O O F U F O O F U F O O F U F O O F U F O O F U F O S Ga Ga S S Ga Ga S S Ga Ga S S Ga Ga S S Ga Ga S S Ga Ga S S Ga Ga S S Ga Ga S S Ga Ga S S Ga Ga S S Ga Ga S S Ga Ga S", "substrate_atoms": 60, "positions_from_the_learned_potential_A": [[-6.29, 3.62, 7.35], [-4.2, 2.41, 9.09], [-6.3, 3.63, 9.1], [-2.1, 1.2, 9.13], [-4.19, -0.0, 10.86], [-4.2, 2.42, 12.34], [-2.1, 1.21, 14.07], [-4.2, 2.42, 14.1], [-0.0, 0.0, 14.13], [-4.2, 2.42, 15.87], [-2.1, 1.21, 17.28], [-0.0, 0.0, 19.01], [-2.1, 1.21, 19.04], [-4.2, 2.42, 19.08], [-2.09, 1.21, 20.8], [-2.09, 3.61, 22.29], [-4.2, 2.43, 24.09], [-4.2, 0.0, 24.04], [-2.1, 1.22, 24.09], [-4.16, -0.05, 25.8], [-2.09, 3.62, 7.35], [-6.3, -1.23, 9.09], [-2.1, 3.63, 9.1], [-4.2, 4.84, 9.13], [-6.29, 3.63, 10.86], [-0.0, 2.42, 12.34], [-4.2, -2.42, 14.07], [-0.0, 2.42, 14.1], [-2.1, 3.64, 14.13], [-6.3, -1.21, 15.87], [-4.2, -2.42, 17.28], [-2.1, 3.64, 19.01], [-4.2, -2.42, 19.04], [-0.0, 2.42, 19.08], [-4.19, -2.41, 20.8], [-4.22, 0.04, 22.28], [-0.0, 2.43, 24.07], [-0.0, 0.01, 24.06], [-4.2, -2.42, 24.07], [-0.03, 0.0, 25.82], [-4.19, -0.01, 7.35], [-2.1, 6.05, 9.09], [-4.2, -0.01, 9.1], [-6.3, 1.2, 9.13], [-2.09, 3.63, 10.86], [-2.1, -1.21, 12.34], [-0.0, 4.85, 14.07], [-2.1, -1.21, 14.1], [-4.2, 0.0, 14.13], [-2.1, -1.21, 15.87], [-0.0, 4.85, 17.28], [-4.2, 0.0, 19.01], [-0.0, 4.85, 19.04], [-2.1, -1.21, 19.08], [-0.01, 4.86, 20.8], [-6.27, 3.65, 22.3], [-2.1, -1.21, 23.98], [-2.1, 3.65, 24.04], [-6.3, 1.22, 24.09], [-2.11, 3.71, 25.81], [-1.69, 6.26, 48.65], [-0.64, 4.44, 47.6], [-0.64, 4.44, 45.15], [-1.69, 6.27, 44.1], [-0.64, 4.45, 40.96], [-1.69, 6.27, 39.91], [-1.69, 6.27, 37.47], [-0.64, 4.45, 36.42], [-1.69, 6.27, 33.28], [-0.64, 4.45, 32.23], [-0.66, 4.45, 29.79], [-1.7, 6.26, 28.73], [-1.69, 2.63, 48.65], [-0.64, 0.81, 47.6], [-0.64, 0.81, 45.15], [-1.69, 2.63, 44.1], [-0.64, 0.81, 40.96], [-1.69, 2.63, 39.91], [-1.69, 2.63, 37.47], [-0.64, 0.81, 36.42], [-1.69, 2.63, 33.28], [-0.64, 0.8, 32.22], [-0.64, 0.79, 29.78], [-1.69, 2.61, 28.77], [-4.84, 4.44, 48.65], [-3.79, 2.63, 47.6], [-3.79, 2.63, 45.15], [-4.84, 4.45, 44.1], [-3.79, 2.63, 40.96], [-4.84, 4.45, 39.91], [-4.84, 4.45, 37.47], [-3.79, 2.63, 36.42], [-4.84, 4.45, 33.28], [-3.79, 2.63, 32.23], [-3.8, 2.64, 29.79], [-4.84, 4.45, 28.73], [-4.84, 0.81, 48.65], [-3.79, -1.01, 47.6], [-3.79, -1.01, 45.15], [-4.84, 0.81, 44.1], [-3.79, -1.01, 40.96], [-4.84, 0.81, 39.91], [-4.84, 0.81, 37.47], [-3.79, -1.01, 36.42], [-4.84, 0.81, 33.28], [-3.79, -1.01, 32.22], [-3.8, -1.0, 29.78], [-4.86, 0.83, 28.77]], "relaxed_positions_A": [[-6.29, 3.62, 7.35], [-4.2, 2.41, 9.09], [-6.3, 3.63, 9.1], [-2.1, 1.2, 9.13], [-4.19, -0.0, 10.86], [-4.2, 2.42, 12.34], [-2.1, 1.21, 14.07], [-4.2, 2.42, 14.1], [0.0, 0.0, 14.13], [-4.2, 2.42, 15.87], [-2.1, 1.21, 17.28], [0.0, 0.0, 19.01], [-2.1, 1.21, 19.04], [-4.2, 2.42, 19.08], [-2.1, 1.2, 20.79], [-2.09, 3.61, 22.3], [-4.2, 2.43, 24.07], [-4.2, 0.0, 24.04], [-2.1, 1.22, 24.09], [-4.15, -0.06, 25.79], [-2.09, 3.62, 7.35], [-6.3, -1.23, 9.09], [-2.1, 3.63, 9.1], [-4.2, 4.84, 9.13], [-6.29, 3.63, 10.86], [0.0, 2.42, 12.34], [-4.2, -2.42, 14.07], [0.0, 2.42, 14.1], [-2.1, 3.64, 14.13], [-6.3, -1.21, 15.87], [-4.2, -2.42, 17.28], [-2.1, 3.64, 19.01], [-4.2, -2.42, 19.04], [0.0, 2.42, 19.08], [-4.19, -2.42, 20.79], [-4.23, 0.04, 22.3], [-0.0, 2.43, 24.06], [-0.0, 0.01, 24.06], [-4.2, -2.42, 24.05], [-0.03, -0.0, 25.82], [-4.19, -0.01, 7.35], [-2.1, 6.05, 9.09], [-4.2, -0.01, 9.1], [-6.3, 1.2, 9.13], [-2.09, 3.63, 10.86], [-2.1, -1.21, 12.34], [0.0, 4.85, 14.07], [-2.1, -1.21, 14.1], [-4.2, 0.0, 14.13], [-2.1, -1.21, 15.87], [0.0, 4.85, 17.28], [-4.2, 0.0, 19.01], [0.0, 4.85, 19.04], [-2.1, -1.21, 19.08], [-0.01, 4.86, 20.79], [-6.28, 3.65, 22.32], [-2.1, -1.21, 23.97], [-2.1, 3.65, 24.05], [-6.3, 1.22, 24.09], [-2.12, 3.72, 25.8], [-1.7, 6.26, 48.65], [-0.65, 4.44, 47.59], [-0.64, 4.44, 45.15], [-1.69, 6.26, 44.1], [-0.64, 4.45, 40.95], [-1.69, 6.27, 39.91], [-1.7, 6.27, 37.47], [-0.65, 4.45, 36.42], [-1.7, 6.27, 33.27], [-0.65, 4.45, 32.23], [-0.66, 4.45, 29.79], [-1.7, 6.26, 28.73], [-1.7, 2.63, 48.65], [-0.65, 0.81, 47.59], [-0.64, 0.81, 45.15], [-1.69, 2.63, 44.1], [-0.64, 0.81, 40.95], [-1.69, 2.63, 39.91], [-1.7, 2.63, 37.47], [-0.65, 0.81, 36.42], [-1.7, 2.63, 33.27], [-0.64, 0.81, 32.22], [-0.64, 0.8, 29.78], [-1.69, 2.61, 28.76], [-4.85, 4.44, 48.65], [-3.8, 2.62, 47.59], [-3.79, 2.63, 45.15], [-4.84, 4.45, 44.1], [-3.79, 2.63, 40.95], [-4.84, 4.45, 39.91], [-4.85, 4.45, 37.47], [-3.8, 2.63, 36.42], [-4.85, 4.45, 33.27], [-3.8, 2.63, 32.23], [-3.8, 2.64, 29.79], [-4.84, 4.45, 28.74], [-4.85, 0.81, 48.65], [-3.8, -1.01, 47.59], [-3.79, -1.01, 45.15], [-4.84, 0.81, 44.1], [-3.79, -1.01, 40.95], [-4.84, 0.81, 39.91], [-4.85, 0.81, 37.47], [-3.8, -1.01, 36.42], [-4.85, 0.81, 33.27], [-3.79, -1.01, 32.22], [-3.8, -1.0, 29.78], [-4.86, 0.82, 28.77]], "largest_force_eV_per_A": 0.062}, "run_times": ["structure search with the learned potential PET-MAD and D3 (108 atoms): 132 s on 16 vCPUs (AMD EPYC).", "r²SCAN+rVV10 potentials and edges of a bulk crystal in our DFT code (5 atoms): 5 s on 16 vCPUs (AMD EPYC).", "HSE06 band edges of a bulk crystal in our DFT code (5 atoms): 25 s on 16 vCPUs (AMD EPYC).", "r²SCAN+rVV10 potentials and edges of a bulk crystal in our DFT code (8 atoms): 5 s on 16 vCPUs (AMD EPYC).", "HSE06 band edges of a bulk crystal in our DFT code (8 atoms): 5 s on 16 vCPUs (AMD EPYC).", "r²SCAN+rVV10 relaxation of a slab in our DFT code, 2 runs (60 to 108 atoms): 173 to 2,748 s each on 16 vCPUs (AMD EPYC, Intel Xeon).", "r²SCAN+rVV10 single point of a slab in our DFT code, 2 runs (60 to 108 atoms): 144 to 965 s each on 16 vCPUs (Intel Xeon).", "r²SCAN+rVV10 relaxation of a slab in our DFT code (48 atoms): 58 s on 16 vCPUs (Intel Xeon).", "r²SCAN+rVV10 single point of a slab in our DFT code (48 atoms): 28 s on 16 vCPUs (Intel Xeon)."]}